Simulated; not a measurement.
{"material": "P6₃/mmc V₂AlC(0001) on P4/nmm NdOBr(001)", "family": "metals on semiconductors and insulators", "design": {"substrate": "NdOBr", "film": "V2AlC", "fit": 1}, "method": "One abrupt interface between two stoichiometric slabs in vacuum, at 0 K, with the film strained to the substrate. Indices are on the axes of each space group's standard setting. Each crystal was relaxed beforehand in r²SCAN+rVV10 in VASP. The learned potential PET-MAD ranked its faces and endings, and with D3 chose the arrangement, and but for magnetic metals and some other magnets set the film's thinning and inner displacements and each slab's far face, which DFT holds as they are. r²SCAN+rVV10 in our DFT code (PAW, 480 eV, dipole correction) relaxed up to 6 Å on each side of the interface, and the same atoms of each slab alone, for up to three pairs of endings. The values are those of the pair with the highest work of separation less the cost of its two cuts, which is the potential's less what the bare slabs gain in DFT. Band edges are those of the unstrained bulk crystals in HSE06, plus any spin–orbit shift from r²SCAN in VASP, lined up by the atoms' potentials in each slab's middle, and followed to the interface along any field there.", "check_against_measurements": {"summary": "The barriers were compared with published measurements on 249 pairs, whatever face was measured and with a pair's two barriers related by its measured gap, and were 0.45 eV off for electrons and 0.53 for holes (root mean square), with the largest misses on wide gaps. Their differences between two substrates under one metal beat predicting none, though for electrons only narrowly without the gaps of over 5 eV, but those between two metals on one substrate didn't: they were 0.44 eV off against 0.38, though 70% of those measured at 0.2 eV or more had the right sign. The works were compared with those of 62 pairs, mostly from liquid drops on ceramics or glass and then raised by 28% (the median by which the solid metals' calculated surface energies exceed their liquids' measured surface tensions), and were 0.76 J/m² too high on average, most of all on nitrides, SiC and diamond, and their differences were worse than predicting none (1.04 against 0.54 J/m²). The dipole is unchecked. Where two metals' barriers were calculated to differ by 0.65 eV or more, the measured difference was typically a third of that, so a ranking of metals is the calculation's, and may not hold in real contacts. The 25 electron barriers that were calculated at 0.6 eV or less, with 1.5 eV or more for holes, were 0.5 eV too low on average. About a fifth of the library was added after this comparison: most of its magnets, ordered alloys and semimetals, every crystal of over 24 atoms, and those with Pr, Nd or a noble gas. Eleven electron barriers with those metals, seven of them Cr's, were then 0.77 eV off, or 0.43 without Cr on BN, which was 2.2 eV too low. Three more were stopped unfinished.", "properties": {"electron barrier": {"bar": "missed, with an error in a change of substrate of 0.63 eV, against a bar of 0.40 and 1.31 for predicting no change", "least_change_taken_as_resolved": "0.65 eV"}, "hole barrier": {"bar": "missed, with an error in a change of substrate of 0.80 eV, against a bar of 0.40 and 1.71 for predicting no change", "least_change_taken_as_resolved": "0.8 eV"}}, "failed": {"a barrier's change between two metals on one substrate": "an error of 0.44 eV, against a bar of 0.40 and 0.38 for predicting no change", "work of separation": "an error in a change of 1.04 J/m², against a bar of 0.45 and 0.54 for predicting no change"}}, "known_limit": "Against measurements of liquid metals on crystals with a gap, this method's works of separation did worse than predicting no change. They are those of ideal, clean faces, and can be many times the measured ones, above all on diamond, SiC and nitrides.", "warnings": ["The 4f electrons of Nd are held in the core, as for a trivalent atom, by pslibrary's PAW files with an added f projector that was set by agreement with VASP.", "In real NdOBr, 4f levels can lie inside this gap, which may then be narrower by half an eV or more, and neither code has them.", "Nothing tests how far the two crystals would react in time, or whether this interface could be grown. Other faces, endings or oxygen contents can give very different values."], "substrate": {"formula": "NdOBr", "space_group": "P4/nmm", "lattice_lengths_A": [4.047, 4.047, 7.501], "face": "(001)", "cells_in_the_ending": 1, "outer_planes_before_relaxing": "Br, Nd at 1.5 Å, O₂ at 2.7 Å", "on_the_relaxed_bare_face": "each element's outermost atom lies at a depth of 0.0 Å for Br, 1.6 Å for Nd and 2.8 Å for O", "hse06_gap_eV": 5.5, "r2scan_rvv10_gap_without_spin_orbit_coupling_eV": 4.92, "spin_orbit_coupling_included": true, "bare_ionisation_energy_eV": 7.71, "bare_electron_affinity_eV": 2.22}, "film": {"formula": "V2AlC", "space_group": "P6_3/mmc", "lattice_lengths_A": [2.88, 2.88, 13.097], "face": "(0001)", "cells_in_the_ending": 1, "outer_planes_before_relaxing": "V, C at 1.1 Å, V at 2.3 Å", "on_the_relaxed_bare_face": "each element's outermost atom lies at a depth of 0.0 Å for V, 1.1 Å for C and 4.4 Å for Al", "note": "The lattice lengths are the unstrained crystal's, and the bare levels the strained film's.", "bare_work_function_eV": 5.02}, "fit": "12 cells of V₂AlC(0001) on 5 of NdOBr(001), with [11-20] along [110], in 81.9 Å² and 186 atoms; the film is strained by −0.6% and −4.4% in the plane and +1.4% along its normal", "values": {"electron_barrier_eV": 1.64, "hole_barrier_eV": 3.86, "work_of_separation_J_per_m2": 0.84, "shortest_distance_across_A": 2.52, "interface_dipole_eV": 1.16}, "standard_errors": {}, "definitions": {"electron_barrier_eV": "The substrate's conduction edge less the Fermi level.", "hole_barrier_eV": "The Fermi level less the substrate's valence edge.", "work_of_separation_J_per_m2": "The energy to part the interface into two relaxed slabs, with the film still strained.", "shortest_distance_across_A": "The shortest distance between an atom of the substrate and one of the film.", "interface_dipole_eV": "How far joining raises the film's levels against the substrate's, from where a common vacuum level puts them."}, "search": ["the learned potential PET-MAD, with D3's dispersion, relaxed 32 placings of 2 pairs of endings, and has a work of separation of 1.18 J/m² for this one", "NdOBr ends, before relaxing and in one cell of its face, in Br, Nd at 1.5 Å, O₂ at 2.7 Å", "V₂AlC ends, before relaxing and in one cell of its face, in V, C at 1.1 Å, V at 2.3 Å", "the potential has no spin, and was given La in place of Nd"], "other_endings": ["in the same DFT with V₂AlC ending in Al, V at 2.1 Å, which ranks 0.60 J/m² behind: electron barrier 1.80 eV, hole barrier 3.70 eV, dipole +0.25 eV and work of separation 0.21 J/m², with a bare work function of 4.26 eV for V₂AlC and Al–Br nearest across (its joined cell's furthest atom, of Al, moved 0.06 Å)"], "bonding": "shortest distance across 2.52 Å (V–Br, the film's atom first); contacts within 1.17 times their covalent radii and 0.7 Å of both atoms' shortest: V–Br 13.4 per nm² at 2.52–2.75 Å, V–Nd 1.2 per nm² at 3.78 Å", "structure": {"cell_A": [[4.047, 4.047, 0.0], [-12.141, 8.094, 0.0], [0.0, 0.0, 48.0]], "symbols": "Br Nd O O Nd Br Br Nd O O Nd Br Br Nd O O Nd Br Br Nd O O Nd Br Br Nd O O Nd Br Br Nd O O Nd Br Br Nd O O Nd Br Br Nd O O Nd Br Br Nd O O Nd Br Br Nd O O Nd Br Br Nd O O Nd Br Br Nd O O Nd Br Br Nd O O Nd Br Br Nd O O Nd Br Br Nd O O Nd Br Al V C V Al V C V Al V C V Al V C V Al V C V Al V C V Al V C V Al V C V Al V C V Al V C V Al V C V Al V C V Al V C V Al V C V Al V C V Al V C V Al V C V Al V C V Al V C V Al V C V Al V C V Al V C V Al V C V Al V C V", "substrate_atoms": 90, "positions_from_the_learned_potential_A": [[-6.07, 8.1, 6.97], [-8.09, 10.12, 8.6], [-8.09, 8.1, 9.84], [-6.07, 10.12, 9.84], [-6.07, 8.1, 11.08], [-8.09, 10.12, 12.61], [-6.07, 8.09, 14.73], [-8.09, 10.12, 16.24], [-8.09, 8.09, 17.42], [-6.07, 10.12, 17.42], [-6.07, 8.09, 18.6], [-8.09, 10.12, 20.11], [-6.07, 8.09, 22.23], [-8.09, 10.11, 23.67], [-8.1, 8.12, 24.98], [-6.09, 10.12, 24.98], [-6.09, 8.11, 26.21], [-8.17, 10.19, 27.8], [-2.02, 4.05, 6.97], [-4.05, 6.07, 8.6], [-4.04, 4.05, 9.84], [-2.02, 6.07, 9.84], [-2.02, 4.05, 11.08], [-4.05, 6.07, 12.61], [-2.02, 4.05, 14.73], [-4.05, 6.07, 16.24], [-4.05, 4.05, 17.42], [-2.02, 6.07, 17.42], [-2.02, 4.05, 18.6], [-4.05, 6.07, 20.11], [-2.02, 4.05, 22.23], [-4.06, 6.08, 23.71], [-4.05, 4.05, 24.98], [-2.02, 6.07, 24.98], [-1.99, 4.02, 26.09], [-3.75, 5.76, 27.91], [-6.07, 4.05, 6.97], [-8.09, 6.07, 8.6], [-4.04, 8.1, 9.84], [-6.07, 6.07, 9.84], [-6.07, 4.05, 11.08], [-8.09, 6.07, 12.61], [-2.02, 8.09, 14.73], [-8.09, 6.07, 16.24], [-4.05, 8.09, 17.42], [-6.07, 6.07, 17.42], [-2.02, 8.09, 18.6], [-8.09, 6.07, 20.11], [-2.02, 8.09, 22.23], [-8.09, 6.06, 23.74], [-4.04, 8.07, 25.02], [-6.05, 6.07, 25.02], [-2.02, 8.09, 26.23], [-8.14, 6.12, 27.46], [-10.12, 8.1, 6.97], [0.0, 2.02, 8.6], [-12.14, 8.1, 9.84], [-10.11, 10.12, 9.84], [-10.12, 8.1, 11.08], [0.0, 2.02, 12.61], [-10.12, 8.09, 14.73], [0.0, 2.02, 16.24], [0.0, 0.0, 17.42], [-10.12, 10.12, 17.42], [-10.12, 8.09, 18.6], [0.0, 2.02, 20.11], [-10.12, 8.09, 22.23], [0.01, 2.01, 23.63], [-0.0, 0.0, 24.97], [2.02, 2.02, 24.97], [-10.14, 8.11, 26.17], [-0.09, 2.11, 27.79], [2.02, 4.05, 6.97], [0.0, 6.07, 8.6], [0.0, 4.05, 9.84], [-2.02, 2.02, 9.84], [2.02, 4.05, 11.08], [-0.0, 6.07, 12.61], [2.02, 4.05, 14.73], [-0.0, 6.07, 16.24], [0.0, 4.05, 17.42], [-2.02, 2.02, 17.42], [2.02, 4.05, 18.6], [-0.0, 6.07, 20.11], [2.02, 4.05, 22.23], [-0.02, 6.09, 23.66], [0.02, 4.03, 24.91], [-2.01, 2.01, 24.91], [2.02, 4.05, 26.12], [0.04, 6.03, 27.57], [-0.28, 2.3, 41.03], [0.18, 3.86, 38.81], [-1.39, 3.41, 37.67], [-0.26, 2.28, 36.51], [0.2, 3.83, 34.34], [-0.27, 2.28, 32.16], [-1.39, 3.41, 30.97], [0.18, 3.84, 29.85], [1.74, 4.32, 41.03], [-1.85, 1.84, 38.81], [0.63, 5.43, 37.67], [1.76, 4.3, 36.51], [-1.82, 1.81, 34.34], [1.75, 4.31, 32.15], [0.64, 5.42, 30.96], [-1.82, 1.84, 29.85], [-9.72, 9.72, 41.03], [2.88, 3.19, 38.81], [1.31, 2.73, 37.67], [-9.7, 9.7, 36.51], [2.9, 3.16, 34.34], [-9.72, 9.7, 32.18], [1.31, 2.73, 30.99], [2.89, 3.17, 29.9], [-9.05, 7.02, 41.03], [-8.59, 8.58, 38.81], [-10.16, 8.13, 37.67], [-9.03, 7.0, 36.51], [-8.57, 8.56, 34.34], [-9.03, 7.0, 32.16], [-10.15, 8.12, 30.99], [-8.58, 8.61, 29.88], [-7.7, 11.74, 41.03], [0.85, 1.16, 38.81], [-0.72, 0.71, 37.67], [-7.68, 11.72, 36.51], [0.87, 1.14, 34.34], [-7.68, 11.73, 32.18], [-0.72, 0.71, 30.99], [0.86, 1.15, 29.9], [-7.03, 9.04, 41.03], [-6.57, 10.61, 38.81], [-8.14, 10.15, 37.67], [-7.01, 9.02, 36.51], [-6.54, 10.58, 34.34], [-7.01, 9.03, 32.2], [-8.13, 10.15, 31.05], [-6.59, 10.59, 29.88], [-6.35, 6.35, 41.03], [-5.89, 7.91, 38.81], [-7.46, 7.45, 37.67], [-6.33, 6.32, 36.51], [-5.87, 7.88, 34.34], [-6.34, 6.32, 32.19], [-7.47, 7.46, 31.01], [-5.9, 7.92, 29.99], [-4.33, 8.37, 41.03], [-7.92, 5.88, 38.81], [-5.44, 9.48, 37.67], [-4.31, 8.35, 36.51], [-7.89, 5.86, 34.34], [-4.31, 8.36, 32.19], [-5.44, 9.49, 31.01], [-7.91, 5.88, 29.87], [-3.65, 5.67, 41.03], [-3.19, 7.23, 38.81], [-4.76, 6.78, 37.67], [-3.63, 5.65, 36.51], [-3.17, 7.21, 34.34], [-3.64, 5.65, 32.2], [-4.77, 6.78, 31.05], [-3.2, 7.24, 29.9], [-2.98, 2.97, 41.03], [-2.52, 4.53, 38.81], [-4.09, 4.08, 37.67], [-2.96, 2.95, 36.51], [-2.5, 4.51, 34.34], [-2.95, 2.94, 32.16], [-4.09, 4.09, 31.02], [-2.55, 4.56, 29.91], [-1.63, 7.7, 41.03], [-5.22, 5.21, 38.81], [-6.79, 4.76, 37.67], [-1.61, 7.67, 36.51], [-5.2, 5.18, 34.34], [-1.61, 7.68, 32.18], [-6.79, 4.76, 31.02], [-5.22, 5.22, 29.9], [-0.96, 5.0, 41.03], [-0.5, 6.56, 38.81], [-2.07, 6.1, 37.67], [-0.94, 4.98, 36.51], [-0.47, 6.53, 34.34], [-0.92, 4.96, 32.15], [-2.07, 6.11, 31.02], [-0.51, 6.57, 29.91]], "relaxed_positions_A": [[-6.07, 8.1, 6.97], [-8.09, 10.12, 8.6], [-8.09, 8.1, 9.84], [-6.07, 10.12, 9.84], [-6.07, 8.1, 11.08], [-8.09, 10.12, 12.61], [-6.07, 8.09, 14.73], [-8.09, 10.12, 16.24], [-8.09, 8.09, 17.42], [-6.07, 10.12, 17.42], [-6.07, 8.09, 18.6], [-8.09, 10.12, 20.11], [-6.07, 8.09, 22.23], [-8.1, 10.12, 23.76], [-8.09, 8.12, 24.95], [-6.1, 10.12, 24.95], [-6.07, 8.09, 26.16], [-8.18, 10.2, 27.72], [-2.02, 4.05, 6.97], [-4.05, 6.07, 8.6], [-4.04, 4.05, 9.84], [-2.02, 6.07, 9.84], [-2.02, 4.05, 11.08], [-4.05, 6.07, 12.61], [-2.02, 4.05, 14.73], [-4.05, 6.07, 16.24], [-4.05, 4.05, 17.42], [-2.02, 6.07, 17.42], [-2.02, 4.05, 18.6], [-4.05, 6.07, 20.11], [-2.02, 4.05, 22.23], [-4.05, 6.08, 23.72], [-4.05, 4.05, 24.89], [-2.03, 6.07, 24.89], [-2.01, 4.03, 26.02], [-3.77, 5.79, 27.79], [-6.07, 4.05, 6.97], [-8.09, 6.07, 8.6], [-4.04, 8.1, 9.84], [-6.07, 6.07, 9.84], [-6.07, 4.05, 11.08], [-8.09, 6.07, 12.61], [-2.02, 8.09, 14.73], [-8.09, 6.07, 16.24], [-4.05, 8.09, 17.42], [-6.07, 6.07, 17.42], [-2.02, 8.09, 18.6], [-8.09, 6.07, 20.11], [-2.02, 8.09, 22.23], [-8.09, 6.07, 23.81], [-4.05, 8.06, 24.95], [-6.03, 6.07, 24.95], [-2.01, 8.08, 26.12], [-8.09, 6.07, 27.32], [-10.12, 8.1, 6.97], [0.0, 2.02, 8.6], [-12.14, 8.1, 9.84], [-10.11, 10.12, 9.84], [-10.12, 8.1, 11.08], [0.0, 2.02, 12.61], [-10.12, 8.09, 14.73], [0.0, 2.02, 16.24], [0.0, 0.0, 17.42], [-10.12, 10.12, 17.42], [-10.12, 8.09, 18.6], [0.0, 2.02, 20.11], [-10.12, 8.09, 22.23], [0.02, 2.0, 23.73], [0.0, 0.0, 24.98], [2.02, 2.02, 24.98], [-10.11, 8.09, 26.15], [-0.11, 2.14, 27.66], [2.02, 4.05, 6.97], [0.0, 6.07, 8.6], [0.0, 4.05, 9.84], [-2.02, 2.02, 9.84], [2.02, 4.05, 11.08], [0.0, 6.07, 12.61], [2.02, 4.05, 14.73], [0.0, 6.07, 16.24], [0.0, 4.05, 17.42], [-2.02, 2.02, 17.42], [2.02, 4.05, 18.6], [0.0, 6.07, 20.11], [2.02, 4.05, 22.23], [-0.01, 6.08, 23.71], [0.02, 4.03, 24.88], [-2.01, 2.01, 24.88], [2.0, 4.07, 26.1], [0.0, 6.07, 27.41], [-0.29, 2.31, 40.98], [0.17, 3.87, 38.77], [-1.4, 3.42, 37.62], [-0.27, 2.29, 36.46], [0.19, 3.84, 34.3], [-0.28, 2.29, 32.13], [-1.41, 3.42, 30.95], [0.14, 3.83, 29.79], [1.74, 4.33, 40.98], [-1.85, 1.85, 38.77], [0.63, 5.44, 37.62], [1.76, 4.31, 36.46], [-1.83, 1.82, 34.3], [1.74, 4.32, 32.09], [0.63, 5.43, 30.88], [-1.82, 1.88, 29.8], [-9.73, 9.73, 40.98], [2.87, 3.2, 38.77], [1.3, 2.74, 37.62], [-9.71, 9.71, 36.46], [2.89, 3.17, 34.3], [-9.73, 9.71, 32.12], [1.28, 2.74, 30.94], [2.85, 3.21, 29.84], [-9.05, 7.03, 40.98], [-8.6, 8.59, 38.77], [-10.16, 8.14, 37.62], [-9.04, 7.01, 36.46], [-8.57, 8.56, 34.3], [-9.04, 7.02, 32.12], [-10.17, 8.14, 30.96], [-8.61, 8.62, 29.84], [-7.71, 11.75, 40.98], [0.85, 1.17, 38.77], [-0.72, 0.72, 37.62], [-7.69, 11.73, 36.46], [0.87, 1.15, 34.3], [-7.69, 11.74, 32.12], [-0.73, 0.73, 30.94], [0.85, 1.16, 29.84], [-7.03, 9.05, 40.98], [-6.57, 10.61, 38.77], [-8.14, 10.16, 37.62], [-7.01, 9.03, 36.46], [-6.55, 10.59, 34.3], [-7.03, 9.04, 32.15], [-8.15, 10.17, 30.98], [-6.61, 10.63, 29.84], [-6.36, 6.36, 40.98], [-5.9, 7.92, 38.77], [-7.47, 7.46, 37.62], [-6.34, 6.33, 36.46], [-5.88, 7.89, 34.3], [-6.36, 6.33, 32.14], [-7.49, 7.47, 30.97], [-5.93, 7.94, 29.93], [-4.33, 8.38, 40.98], [-7.92, 5.89, 38.77], [-5.44, 9.49, 37.62], [-4.31, 8.36, 36.46], [-7.9, 5.87, 34.3], [-4.32, 8.37, 32.14], [-5.46, 9.51, 30.97], [-7.95, 5.91, 29.83], [-3.66, 5.68, 40.98], [-3.2, 7.24, 38.77], [-4.77, 6.79, 37.62], [-3.64, 5.66, 36.46], [-3.18, 7.22, 34.3], [-3.64, 5.66, 32.15], [-4.78, 6.8, 31.0], [-3.23, 7.25, 29.86], [-2.98, 2.98, 40.98], [-2.53, 4.54, 38.77], [-4.09, 4.09, 37.62], [-2.97, 2.96, 36.46], [-2.5, 4.52, 34.3], [-2.97, 2.95, 32.1], [-4.11, 4.1, 30.96], [-2.56, 4.57, 29.86], [-1.64, 7.7, 40.98], [-5.22, 5.22, 38.77], [-6.79, 4.77, 37.62], [-1.62, 7.68, 36.46], [-5.2, 5.19, 34.3], [-1.63, 7.69, 32.12], [-6.81, 4.78, 30.94], [-5.23, 5.25, 29.86], [-0.96, 5.01, 40.98], [-0.5, 6.57, 38.77], [-2.07, 6.11, 37.62], [-0.94, 4.98, 36.46], [-0.48, 6.54, 34.3], [-0.93, 4.99, 32.1], [-2.09, 6.12, 30.96], [-0.53, 6.59, 29.84]], "largest_force_eV_per_A": 0.049}, "run_times": ["structure search with the learned potential PET-MAD and D3 (186 atoms): 219 s on 16 vCPUs (AMD EPYC).", "r²SCAN+rVV10 potentials and edges of a bulk crystal in our DFT code (6 atoms): 9 s on 16 vCPUs (AMD EPYC).", "HSE06 band edges of a bulk crystal in our DFT code (6 atoms): 27 s on 16 vCPUs (AMD EPYC).", "r²SCAN+rVV10 relaxation of a slab in our DFT code, 5 runs (90 to 186 atoms): 60 to 1,591 s each on 16 vCPUs (AMD EPYC, Intel Xeon).", "r²SCAN+rVV10 single point of a slab in our DFT code, 5 runs (90 to 186 atoms): 26 to 515 s each on 16 vCPUs (AMD EPYC, Intel Xeon)."]}